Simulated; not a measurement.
{"formula": "ZrTi2Sn", "space_group": "Cmcm", "property": "orbital make-up of the electronic states", "method": {"name": "r²SCAN, with Löwdin's projections of the states", "program": "our DFT code", "known_error": "In our tests on 61 crystals, our DFT code and VASP agreed within 0.05 eV on a centre and 1 point on a share nine times in ten, but another choice of orbitals often changes a share by 10 to 60% of itself, and typically moves a centre by 0.1 eV, or by 0.3 for an early metal's d and 0.7 for a metal's p."}, "notes": ["Our DFT code projects the states on free atoms' orbitals, made orthogonal by Löwdin's method, and our own script averages over energy, so counts and shares are approximate.", "A shell's centre is the mean energy of the middle 80% of its filled states, over all its element's atoms, and its marks are the means around their 10% and 90% points. Its count includes its share of the bonds, so a formally empty shell has one too.", "Energies are from the Fermi level, and states are counted down to −17 eV. A shell may have gaps between its marks, so its centre is a mean and needn't be a level. Weight in a distant band can pull a mark far out, and the centre too.", "Densities of states are of both spins, and are converged to about 5%, except beside narrow peaks and in dips. Those at the Fermi level are averaged over about 0.1 eV, so beside a steep edge they take in its tail.", "The rest of the states lies in shells that aren't named, such as most elements' outer s, or in no orbital, as between the atoms. Most metals' empty p shells aren't projected on, so their neighbours' counts and shares take in part of that weight.", "These states are calculated without spin–orbit coupling, which would split Sn 5p."], "caution": "The crystal's structure or ground state is in some doubt; see the notes after the results.", "structure": {"cell": {"a": 3.995, "b": 20.075, "c": 4.014}, "sites": [["Zr", "4c", 0, 0.1964, 0.25], ["Ti", "4c", 0, 0.5505, 0.25], ["Ti", "4c", 0, 0.9494, 0.25], ["Sn", "4c", 0, 0.3436, 0.25]], "relaxed_in": "r²SCAN", "starting_structure": "a guess, made by putting other elements into another crystal's structure, and relaxing or resizing it with learned potentials"}, "values": {"filled_shells": {"Zr 4d": {"electrons_per_atom": 3.1, "centre_eV": -1.55, "lower_mark_eV": -4.8, "upper_mark_eV": -0.4}, "Ti 3d": {"electrons_per_atom": 2.9, "centre_eV": -1.27, "lower_mark_eV": -2.7, "upper_mark_eV": -0.5}, "Sn 5s": {"electrons_per_atom": 1.3, "centre_eV": -7.92, "lower_mark_eV": -8.7, "upper_mark_eV": -5.4}, "Sn 5p": {"electrons_per_atom": 3.2, "centre_eV": -2.59, "lower_mark_eV": -4.3, "upper_mark_eV": -1.1}}, "states_at_the_fermi_level_per_eV_per_atom": 0.52, "mean_states_per_eV_per_atom_in_ranges_from_the_fermi_level": {"−1.5 to 0 eV": 1.11, "−0.3 to 0 eV": 0.47, "0 to 0.3 eV": 0.59, "0 to 1.5 eV": 1.0}, "shares_at_the_fermi_level_percent": {"Ti 3d": 63, "Zr 4d": 27, "Sn 5p": 5, "the rest": 5}, "states_at_the_fermi_level_per_eV_per_atom_of_its_element": {"Zr 4d": 0.56, "Ti 3d": 0.65, "Sn 5s": 0.003, "Sn 5p": 0.098}}, "ground_state": {"method": "r²SCAN", "program": "our DFT code", "energy_above_hull_meV_per_atom": 0, "magnetic_order": "antiferromagnetic", "kind_of_order_is_decided_in_this_method": false}, "notes_on_the_results": {"notes": ["Within 1.5 eV of the Fermi level the density of states, per eV and atom and averaged over about 0.1 eV, is highest (1.68) at +1.45 eV. Within 1.5 eV of the Fermi level it is lowest (0.45) at −0.20 eV.", "The remaining notes are on the crystal's structure and ground state.", "The magnetic order is undecided, since the lowest states are too close to rank with confidence. Only some starts reach its moments, and DFT often gives such a metal moments that the real one lacks, so this one's may not be real."]}, "run_times": {"this_property": ["Our DFT code, r²SCAN single point with density of states (16 atoms, 180 k-points, 1,008-point k-mesh for the density of states, spin-polarised): 97 s on 16 vCPUs (AMD EPYC)."]}}